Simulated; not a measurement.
{"formula": "Pt7SnP2", "space_group": "I4/mmm", "property": "Bader charges", "method": {"name": "r²SCAN, with Bader's analysis of the density", "program": "our DFT code", "known_error": "In our tests on over 100 crystals, our DFT code's and VASP's mean charges of an element differed by 0.01 e in the median, and by about 0.3 e at most, in perchlorates, where our DFT code's match a calculation with all the electrons."}, "notes": ["Sites are numbered by element in the order of the structure's list, and are given only where an element's atoms differ by 0.05 e or more.", "A Bader charge is not an oxidation state: in a salt it's usually smaller, and in an alloy it also counts how the atoms share the space.", "Our own script averages the atoms' charges, and gives any maximum of the density on a bond between two like atoms of a non-metal or metalloid to those atoms.", "Electrons between the atoms, as in an electride, count as an atom's unless the density has a maximum there.", "The values leave out spin–orbit coupling."], "structure": {"cell": {"a": 3.925, "c": 20.52}, "sites": [["Pt", "2a", 0, 0, 0], ["Pt", "4d", 0, 0.5, 0.25], ["Pt", "8g", 0, 0.5, 0.1054], ["Sn", "2b", 0, 0, 0.5], ["P", "4e", 0, 0, 0.174]], "relaxed_in": "r²SCAN", "starting_structure": "a guess, made by putting other elements into a known structure and scaling its cell"}, "values": {"mean_charges_e": {"Pt": -0.26, "Sn": 1.19, "P": 0.33}, "charges_of_unlike_sites_e": {"Pt1": -0.56, "Pt2": -0.12, "Pt3": -0.26}, "mean_basin_volumes_Å3": {"Pt": 17.4, "Sn": 13.9, "P": 11.2}}, "ground_state": {"method": "r²SCAN", "program": "our DFT code", "energy_above_hull_meV_per_atom": 67, "magnetic_order": "none"}, "notes_on_the_results": {"notes": ["The remaining notes are on the crystal's structure and ground state.", "Spin–orbit coupling takes the ground state's density of states at the Fermi level from 0.22 to 0.30 per eV per atom."]}, "run_times": {"this_property": ["Our DFT code, r²SCAN single point with Bader charges (10 atoms, 675 k-points): 22 s on 4 vCPUs (AMD EPYC)."]}}